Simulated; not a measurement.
{"formula": "Ba2BiO4", "space_group": "P1", "property": "surface energy and band edges", "of": {"face": "(1 0 0)", "terminations": ["O, with Ba at 0.39 Å and 2 O at 0.70 Å beneath it as cut", "BiO, with Ba at 0.55 Å beneath it as cut"]}, "method": {"name": "r²SCAN on a slab", "program": "dft"}, "notes": ["The cut parts a slightly buckled plane of atoms, and a face that ends in the whole plane can have very different values.", "The slab's two sides differ, so its energy and stress are their means, and any pair of numbers is in the order of the terminations.", "The slab is bare and stoichiometric. A learned potential (PET-OMat) chose its cut.", "The values leave out spin–orbit coupling."], "caution": "Some of these results are doubtful; see the notes after them.", "values": {"mean_surface_energy_J_per_m2": null, "ionisation_energy_eV": null, "electron_affinity_eV": null}, "structure": {"cell": {"a": 6.223, "b": 6.202, "c": 14.113, "alpha": 102.58, "beta": 102.72, "gamma": 90.15}, "sites": [["Ba", "1a", 0, 0, 0], ["Ba", "1a", 0.0765, 0.5949, 0.2049], ["Ba", "1a", 0.2571, 0.7192, 0.4988], ["Ba", "1a", 0.3608, 0.33, 0.7046], ["Ba", "1a", 0.4715, 0.4784, 0.9981], ["Ba", "1a", 0.6008, 0.0655, 0.2035], ["Ba", "1a", 0.7262, 0.2461, 0.4979], ["Ba", "1a", 0.8286, 0.8477, 0.7054], ["Bi", "1a", 0.1631, 0.1576, 0.3516], ["Bi", "1a", 0.413, 0.9102, 0.8515], ["Bi", "1a", 0.6667, 0.6575, 0.3515], ["Bi", "1a", 0.916, 0.408, 0.8518], ["O", "1a", 0.0535, 0.4441, 0.023], ["O", "1a", 0.0491, 0.0437, 0.1922], ["O", "1a", 0.1678, 0.1463, 0.8376], ["O", "1a", 0.1688, 0.6629, 0.84], ["O", "1a", 0.2688, 0.275, 0.5112], ["O", "1a", 0.3658, 0.8406, 0.6916], ["O", "1a", 0.3941, 0.3863, 0.3307], ["O", "1a", 0.4061, 0.9184, 0.3534], ["O", "1a", 0.4531, -0.003, 0.0111], ["O", "1a", 0.63, 0.6256, 0.1806], ["O", "1a", 0.6601, 0.1586, 0.8648], ["O", "1a", 0.6593, 0.6765, 0.8617], ["O", "1a", 0.7124, 0.6956, 0.5205], ["O", "1a", 0.7844, 0.2838, 0.683], ["O", "1a", 0.9218, 0.398, 0.3492], ["O", "1a", 0.9362, 0.9281, 0.3752]], "relaxed_in": "r²SCAN", "starting_structure": "a guess, made by putting other elements into another crystal's structure, and relaxing or resizing it with learned potentials", "slab": {"atoms": 84, "thickness_A": 18.2, "surface_cell": {"a": 6.2, "b": 14.11, "gamma": 102.6}}}, "ground_state": {"method": "r²SCAN", "program": "dft", "energy_above_hull_meV_per_atom": 0, "magnetic_order": "none"}, "notes_on_the_results": {"notes": ["As cut, the slab seems to have an electric field inside, from a polar cut or from charge that passes between its sides, and it wasn't relaxed. Another termination of this face needn't have one. Such a field tilts a slab's levels, and makes its energy depend on its thickness. So its figures are unreliable, and none is given as a value.", "The cut breaks 12.9 Ba–O (2.74 to 3.34 Å) and 5.9 Bi–O (2.12 to 2.34 Å) bonds per nm², besides 5.9 Ba–O (3.39 to 3.57 Å) contacts, for the two new faces together.", "The remaining notes are on the crystal's structure and ground state.", "In r²SCAN, a gap as narrow as this crystal's is often half the real one, or less."], "on_the_method": {"known_error": "None applies, since it gives no value."}}, "run_times": {"this_property": ["The learned potential PET-OMat, first guess at the structure, which DFT may not use (28 atoms): 10 s on 4 vCPUs (AMD EPYC).", "The learned potential PET-OMat, screening and relaxations of candidate slabs, 4 runs (at most 128 atoms): from 2.2 min (1 face) to 12 min (16 faces) on 16 vCPUs (AMD EPYC), summing to 24 min.", "r²SCAN single point, 29 runs: from 30 s (28 atoms, 25 k-points, cell with vacuum) to 30 min (168 atoms, 20 k-points, cell with vacuum) on 16 vCPUs, summing to 3.7 h.", "r²SCAN single point (28 atoms, 9 k-points, cell with vacuum): 43 s on 4 vCPUs (AMD EPYC).", "r²SCAN relaxation in a fixed cell, 11 runs (cell with vacuum): from 55 s (28 atoms, 16 k-points, 8 steps) to 21 min (168 atoms, 9 k-points, 14 steps) on 16 vCPUs (AMD EPYC), summing to 85 min.", "r²SCAN single point with band energies, 6 runs: from 22 s (28 atoms, 36 k-points, bands at 1 k-point) to 22 min (168 atoms, 20 k-points, bands at 14 k-points, cell with vacuum) on 16 vCPUs (AMD EPYC), summing to 66 min.", "HSE06 single point with band energies (28 atoms, 32 k-points, bands at 4 k-points): 93 s on 32 vCPUs (AMD EPYC).", "HSE06 single point (28 atoms, 9 k-points, cell with vacuum): 12 min on 16 vCPUs (AMD EPYC).", "HSE06 single point (112 atoms, 4 k-points, cell with vacuum): 2.0 h on 32 vCPUs (AMD EPYC).", "Together these used 174 vCPU-hours.", "These runs were for 7 cuts of its faces together."]}}